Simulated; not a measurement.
{"formula": "Fr3Os2O8", "space_group": "R-3m", "property": "orbital make-up of the electronic states", "method": {"name": "r²SCAN, with Löwdin's projections of the states", "program": "our DFT code", "known_error": "In our tests on 61 crystals, our DFT code and VASP agreed within 0.05 eV on a centre and 1 point on a share nine times in ten, but another choice of orbitals often changes a share by 10 to 60% of itself, and typically moves a centre by 0.1 eV, or by 0.3 for an early metal's d and 0.7 for a metal's p."}, "notes": ["Our DFT code projects the states on free atoms' orbitals, made orthogonal by Löwdin's method, and our own script averages over energy, so counts and shares are approximate.", "A shell's centre is the mean energy of the middle 80% of its filled states, over all its element's atoms, and its marks are the means around their 10% and 90% points. Its count includes its share of the bonds, so a formally empty shell has one too.", "What a shell has below the lowest energy that is counted, as in the 2s bands of N, O and F, is left out, so its count can be short.", "Energies are from the Fermi level, and states are counted down to −12 eV. A shell may have gaps between its marks, so its centre is a mean and needn't be a level. Weight in a distant band can pull a mark far out, and the centre too.", "Densities of states are of both spins, and are converged to about 5%, except beside narrow peaks and in dips. Those at the Fermi level are averaged over about 0.1 eV, so beside a steep edge they take in its tail.", "The empty d shell of Fr isn't projected on, though those of Ca, Sr and Ba are. So the other atoms' figures take in part of that weight, and can read up to about a fifth higher than they would beside one of those three.", "The rest of the states lies in shells that aren't named, such as most elements' outer s, or in no orbital, as between the atoms. Most metals' empty p shells aren't projected on, so their neighbours' counts and shares take in part of that weight.", "These states are calculated without spin–orbit coupling, which would split Os 5d.", "The remaining notes are on the crystal's structure and ground state.", "Nearly all the compounds of Fr from which the hull is built are copies of like elements' compounds, so a missing competing phase is likelier than usual.", "Without a U, r²SCAN can turn an insulating oxide or halide with moments into a metal.", "The magnetic orders were compared without spin–orbit coupling, which is strong on Os, and can change which is lowest.", "r²SCAN can give a metal moments that are too large, or that the real one lacks, and can choose the wrong order."], "caution": "The crystal's structure or ground state is in some doubt; see the notes after the results.", "values": {"filled_shells": {"Os 5d": {"electrons_per_atom": 5.0, "centre_eV": -6.91, "lower_mark_eV": -8.2, "upper_mark_eV": -2.2}, "O 2p": {"electrons_per_atom": 4.8, "centre_eV": -4.93, "lower_mark_eV": -7.7, "upper_mark_eV": -3.0}}, "states_at_the_fermi_level_per_eV_per_atom": 0.66, "mean_states_per_eV_per_atom_in_ranges_from_the_fermi_level": {"−1.5 to 0 eV": 0.15, "−0.3 to 0 eV": 0.66, "0 to 0.3 eV": 0.27, "0 to 1.5 eV": 0.26}, "shares_at_the_fermi_level_percent": {"O 2p": 55, "Os 5d": 42, "the rest": 4}, "states_at_the_fermi_level_per_eV_per_atom_of_its_element": {"Os 5d": 1.78, "O 2p": 0.58}}, "structure": {"cell": {"a": 6.545, "c": 23.819}, "sites": [["Fr", "3a", 0, 0, 0], ["Fr", "6c", 0, 0, 0.2025], ["Os", "6c", 0, 0, 0.4074], ["O", "6c", 0, 0, 0.3335], ["O", "18h", 0.1467, 0.8533, 0.5672]], "relaxed_in": "r²SCAN", "starting_structure": "a guess, made by putting other elements into another crystal's structure, with its cell estimated from like compounds, by learned potentials and a fit to DFT's volumes"}, "ground_state": {"method": "r²SCAN", "program": "our DFT code", "energy_above_hull_meV_per_atom": 0, "magnetic_order": "ferromagnetic", "kind_of_order_is_decided_in_this_method": false}, "notes_on_the_results": {"notes": ["Within 1.5 eV of the Fermi level the density of states, per eV and atom and averaged over about 0.1 eV, is highest (0.69) at −0.20 eV. It stays above half of that from −0.33 to +0.13 eV. Unaveraged, it is under 0.002, as in a gap or a very light band, from about −3.17 to −0.42 eV.", "The remaining notes are on the crystal's structure and ground state.", "The magnetic order is undecided, since the lowest states are too close to rank with confidence.", "A distortion to a lower symmetry strains the crystal by up to 0.2% and shifts atoms by up to 0.09 Å, which is averaged out in the structure that is given."]}, "run_times": {"this_property": ["Our DFT code, r²SCAN single point with density of states (13 atoms, 7×7×7 k-mesh, 13×13×13 k-mesh for the density of states, spin-polarised): 7.3 min on 16 vCPUs (Intel Xeon)."]}}